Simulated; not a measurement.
{"film": "amorphous In–Ga–Zn oxide (In:Ga:Zn = 1:2:1)", "defect": "one added O", "series": "Added O atoms in amorphous In–Ga–Zn oxide (In:Ga:Zn = 1:2:1), from site to site", "method": "Plane-wave PAW DFT in our DFT code, at the one k-point (¼, ¼, ¼) and at the film's own fixed lattice. r²SCAN found the structures, with the middle of a smooth cutoff at 330 eV in the searches and then at 540 eV. HSE06, DD-PBE0 and HISS are single points at those structures, at 510 eV. DD-PBE0 has 1/ε∞ = 0.287 of exact exchange, by the film's calculated ε∞, and HISS is a double range-separated hybrid. An even number of electrons was relaxed without spin, and then tested for a lower magnetic state in r²SCAN, but in the hybrids only at a peroxide's saddles with a narrow gap. \"HSE06, relaxed\" is no single point, but has each structure converged again in HSE06. At each charge DFT relaxed starting structures about the site. Where a first round of those gave a form of the wanted sort, with an even number of electrons, a learned potential proposed more. The lowest form of that sort was taken, which needn't be the lowest in the cell. Where hops were searched, it then settled, step by step, into any lower minimum that it reaches with its charge kept, either over less than 0.2 eV or, if that minimum is no hop away, by a way no higher than its lowest hop. The film wasn't annealed about it. At −2 the added O is an oxide ion like the rest, and is taken to be the one that is left over when all O are matched to the perfect film's sites by the least movement. At 0 two O are bonded, as a peroxide. The first starts lay within about 3.5 Å of the chosen O, and were followed wherever they relaxed to. The charge −1, which has one hole within 4.2 Å of the added O, was searched from their forms. A single hole counts as trapped if two atoms have at least 0.45 of its spin in r²SCAN, by Hirshfeld's moments. r²SCAN tends to spread a hole, and to distort the film too little about it. It may find none where a hybrid would, and the hybrids' single points may bind one too weakly. That, or a missed form, would make the correlation energy U too low. So a hole was also relaxed in HSE06 directly, with the metals pushed back from one O near the defect, and the spin set there. It began from r²SCAN's lowest minimum, or from the form with no hole, and r²SCAN's starts may include its result. In \"HSE06, relaxed\", levels and comparisons between sites take the lower of the two forms, unless that hole went over 4.2 Å away. Where it's over 0.1 eV the lower, those comparisons leave out the other methods' values that involve this charge, as a film's means always do. They leave out those values in every method where HSE06's hole didn't stay at the defect, and r²SCAN's lies over 0.2 eV above one that spread or went elsewhere. A hop moves the defect by over 1.5 Å, or changes which anions are bonded to each other. It keeps its charge all the way, and in r²SCAN has a barrier back of at least 0.15 eV. Ways on which the charge leaves for a band weren't aimed at, and don't count. An oxide ion often moves by pushing on the next, so any O within 3 Å of it may make that move. But where the spare's own place moves no more than 1.5 Å, it's called a rearrangement, and isn't ranked among the ion's hops. A peroxide's paths were searched without spin, so a lower one on which its two holes part would be missed. A hop's barrier is r²SCAN's highest saddle over the start, with no zero-point energy or correction for images. Where it has several, those within 0.1 eV of that one were tested too, and some lower ones, as where its prefactor is large. So was every saddle at which a peroxide's bond is over 1.6 Å long, or shared with a third O, as the hybrids raise those. Its rate adds the waiting time over any of them that lengthens the wait by a quarter or more in some method. An untested one may still be the slowest. A rate is along that one way, and counts no time in any minimum but the start. A hop's end may fall further. A single hop may be undone, so these aren't the activation energies of diffusion. Climbing-image nudged elastic bands (NEBs) ran towards the likeliest neighbouring minima. A saddle was sought at each hump, and any that converged was relaxed down both sides, until saddles, or NEBs with no hump, joined the two ends, or a few rounds had run. The lowest hops found are given, with each sort of end in turn. Rates are from harmonic transition-state theory with quantum modes and no thermal expansion, times Skodje and Truhlar's tunnelling factor for a parabolic barrier. A prefactor is one saddle's rate divided by exp(−barrier/kT), so it includes the zero-point energy, which the barrier leaves out. Every method's rate has r²SCAN's prefactor, in which any other mode within 15 cm⁻¹ of zero counts as 15. The modes are the whole cell's, at the lower cutoff. Structures and charges are r²SCAN's. A way that was still unjoined after a few rounds of NEBs was dropped, unless those put it under every joined hop, in which case more were run. In, Ga and Zn count as bonded to O, F or N within 2.65, 2.35 and 2.5 Å, and to Cl within 0.35 more. Two anions are bonded within 2.1 Å, or 2.3 with Cl. A metal's count of O leaves out an added O₂. Its bond to O is broken or made if it passes that length by 0.15 Å on both sides.", "film's_making": "The film is modelled by 8 cubic, periodic and stoichiometric cells of 171 atoms, with no surface and no hydrogen of their own. A learned potential cooled each from a melt, at 10 K/ps from 1,900 to 700 K, at no pressure. r²SCAN relaxed the cells to zero pressure, though a cube keeps a shear stress of about 1 GPa, and aged them: it put a vacancy (neutral, and +2) or a proton at each O, or a hydride beside each metal atom, relaxed, undid that and relaxed again, and kept any form that was over 0.04 eV lower with no O–O or metal–metal bond. A wider search can still find lower ones. A sputtered or ALD film isn't made so, and its structure may differ.", "known_errors": "At 14 sites of seven such defects in two compositions, r²SCAN's search was repeated with about twice the starts and paths. Two, of F and Cl in an O's place, found lower starts and hadn't ended. Of the others' 14 lowest barriers, eight stayed within 0.05 eV, and six fell, by 3 to 23%, so a lower hop is often missed. Converged again in cells four times as large, in r²SCAN at the lower cutoff, 13 barriers moved by 0.06 eV (root mean square; 4% of their mean), and one of them by about 20%. Another, which moves 26 atoms, didn't converge there. At the same structures, 94 r²SCAN barriers, none of them O₂'s, differed in VASP by 0.05 eV (root mean square; 4% of their mean), and the oxide ion's by 9%. Against the RPA at the same structures, 131 barriers of F, Cl, N₂ and the oxide ion differed by 8% in r²SCAN, 4% in HSE06, 5% in DD-PBE0 and 14% in HISS (root mean squares, over their mean of 1.3 eV). But 31 of a peroxide were on average 5% under the RPA's in r²SCAN, and 28% over it in HSE06, 33% in DD-PBE0 and 55% in HISS. These defects' prefactors weren't tested, and nor was the harmonic approximation.", "lab_check": "We know of no measured barrier or rate that is surely this defect's, so these values are unchecked.", "cell": {"atoms": "In18 Ga36 Zn18 O99", "side_Å": 12.83, "film's_density_g/cm³": 5.66}, "site": "cell 3, site 150, an O that was chosen at random, apart from its cell's others", "charges": [{"charge": "−2", "start": {"it_is": "an oxide ion", "its_anions": [{"atom": "O", "its_metals_(and_how_many_O_each_has)": "Ga at 1.81 Å (4 O), Ga at 1.92 Å (6 O), Zn at 1.97 Å (4 O), Zn at 2.45 Å (5 O)", "Bader_charge_e": -1.33}]}, "other_charges'_lowest_forms,_with_electrons_at_the_conduction_edge": {"0": {"away_Å": 4.5, "over_this_start,_with_that_move_but_no_barrier_eV": {"r²SCAN": 1.96, "HSE06": 2.45, "DD-PBE0": 3.39, "HISS": 3.42, "HSE06, relaxed": 2.49}}, "−1": {"away_Å": 0.4, "over_this_start,_with_that_move_but_no_barrier_eV": {"HSE06, relaxed": 1.94}}}, "search": "47 relaxations at neighbouring places, 41 NEBs and 41 saddles, some of which may be the same", "hops": [{"hop": "the spare oxide ion moves on", "the_spare's_place_moves,_whichever_O_takes_it,_by_Å": 7.48, "saddles_on_the_way": 2, "film's_change": {"furthest_move": "O by 1.88 Å", "move_over_0.5_Å": "8 O and 2 Ga", "bonds_broken": "1 In–O, 2 Ga–O and 3 Zn–O", "bonds_made": "2 In–O, 5 Ga–O and 1 Zn–O"}, "saddle": {"its_unstable_mode_moves_most": "O", "moving_O's_metals": "Ga at 1.82 Å (4 O), Ga at 1.83 Å (4 O)", "atoms_within_3.5_Å_of_the_moving_O_xyz": "O 0.00 0.00 0.00; Ga 1.17 1.20 -0.70; Ga -1.16 0.13 1.41; Ga 1.76 -1.64 -0.42; O 1.99 -0.19 -1.72; O 2.46 -0.47 0.90; O -2.46 -1.09 0.89; O -0.15 -0.23 2.89; O -2.14 1.68 1.07; O 0.68 -2.82 0.71; O 0.29 2.42 -1.76; Ga 1.63 -0.36 2.51; O 2.11 2.33 0.46; O -0.90 -1.49 -2.72; In -3.27 0.12 -0.65", "imaginary_wavenumber_cm⁻¹": 57}, "end": {"it_is": "an oxide ion", "its_anions": [{"atom": "O", "its_metals_(and_how_many_O_each_has)": "Ga at 1.86 Å (5 O), Ga at 1.92 Å (5 O), In at 2.09 Å (6 O)", "Bader_charge_e": -1.31}]}, "end_over_the_start_eV": {"r²SCAN": -0.64, "HSE06": -0.37, "DD-PBE0": -0.29, "HISS": -0.03, "HSE06, relaxed": -0.37}, "barrier_eV": {"r²SCAN": 0.38, "HSE06": 0.5, "DD-PBE0": 0.54, "HISS": 0.68, "HSE06, relaxed": 0.49}, "barrier's_range_across_methods": {"eV": 0.3, "percent_of_their_mean": 58}, "zero-point_change_eV": -0.07, "other_saddles_that_slow_it": [{"over_r²SCAN's_highest_eV": {"r²SCAN": -0.01, "HSE06": -0.13, "DD-PBE0": -0.16, "HISS": -0.19}, "imaginary_wavenumber_cm⁻¹": 120, "zero-point_change_eV": -0.03, "prefactor_THz": {"100 °C": 3.9, "250 °C": 3.3, "400 °C": 3.1}}], "rates": {"100 °C": {"prefactor_THz": 49.0, "log10_of_the_rate_per_second": {"r²SCAN": 7.6, "HSE06": 6.9, "DD-PBE0": 6.3, "HISS": 4.4, "HSE06, relaxed": 7.0}, "range_in_decades": 3.1}, "250 °C": {"prefactor_THz": 36.0, "log10_of_the_rate_per_second": {"r²SCAN": 8.9, "HSE06": 8.6, "DD-PBE0": 8.2, "HISS": 6.9, "HSE06, relaxed": 8.6}, "range_in_decades": 2.0}, "400 °C": {"prefactor_THz": 32.0, "log10_of_the_rate_per_second": {"r²SCAN": 9.7, "HSE06": 9.5, "DD-PBE0": 9.2, "HISS": 8.2, "HSE06, relaxed": 9.5}, "range_in_decades": 1.4}}, "notes": ["Its rates count the other saddle given too, while the barrier and the prefactor beside them are those of r²SCAN's highest alone. A height over it is from single points at both saddles, as the search left them, with spin tested only at a narrow gap. Relaxed HSE06 takes HSE06's."]}, {"hop": "the spare oxide ion moves on", "the_spare's_place_moves,_whichever_O_takes_it,_by_Å": 4.37, "saddles_on_the_way": 1, "film's_change": {"furthest_move": "O by 2.35 Å", "move_over_0.5_Å": "10 O, 4 Zn, 3 Ga and 2 In", "bonds_broken": "1 In–O, 4 Ga–O and 5 Zn–O", "bonds_made": "4 In–O, 3 Ga–O and 4 Zn–O"}, "saddle": {"its_unstable_mode_moves_most": "O", "moving_O's_metals": "Ga at 1.84 Å (4 O), In at 2.16 Å (6 O), In at 2.23 Å (5 O)", "atoms_within_3.5_Å_of_the_moving_O_xyz": "O 0.00 0.00 0.00; Ga -0.14 1.21 -1.38; In 1.75 -1.26 -0.14; In -1.49 -0.99 1.33; O 0.40 -1.83 1.63; O 0.59 -0.10 -2.47; Ga -0.66 -1.53 -1.92; O -1.95 1.39 -1.39; O -1.88 -2.00 -0.54; Ga 1.96 2.10 0.38; O 2.85 0.56 0.11; O 1.06 2.55 -1.18; O -2.31 0.84 1.89; O 0.91 2.33 1.87; Zn -0.84 1.94 2.56; O 0.38 -2.98 -1.42; Zn -2.79 1.92 0.32", "imaginary_wavenumber_cm⁻¹": 121}, "end": {"it_is": "an oxide ion", "its_anions": [{"atom": "O", "its_metals_(and_how_many_O_each_has)": "Ga at 1.83 Å (4 O), Zn at 2.08 Å (5 O), In at 2.21 Å (6 O)", "Bader_charge_e": -1.33}]}, "end_over_the_start_eV": {"r²SCAN": 0.27, "HSE06": 0.39, "DD-PBE0": 0.42, "HISS": 0.55, "HSE06, relaxed": 0.34}, "barrier_eV": {"r²SCAN": 1.29, "HSE06": 1.43, "DD-PBE0": 1.5, "HISS": 1.75, "HSE06, relaxed": 1.43}, "barrier's_range_across_methods": {"eV": 0.46, "percent_of_their_mean": 31}, "zero-point_change_eV": -0.08, "rates": {"100 °C": {"prefactor_THz": 39.0, "log10_of_the_rate_per_second": {"r²SCAN": -3.8, "HSE06": -5.7, "DD-PBE0": -6.7, "HISS": -10.0, "HSE06, relaxed": -5.7}, "range_in_decades": 6.3}, "250 °C": {"prefactor_THz": 28.0, "log10_of_the_rate_per_second": {"r²SCAN": 1.1, "HSE06": -0.3, "DD-PBE0": -1.0, "HISS": -3.4, "HSE06, relaxed": -0.3}, "range_in_decades": 4.5}, "400 °C": {"prefactor_THz": 24.0, "log10_of_the_rate_per_second": {"r²SCAN": 3.8, "HSE06": 2.7, "DD-PBE0": 2.1, "HISS": 0.3, "HSE06, relaxed": 2.7}, "range_in_decades": 3.5}}, "notes": ["Much of the cell rearranges on the way, so its barrier and prefactor may depend strongly on the cell's size."]}], "barriers_of_the_other_hops_that_were_found,_in_r²SCAN_at_the_lower_cutoff_eV": [1.33, 1.35, 1.62, 1.78, 1.94, 2.42, 2.42], "notes": ["While its hops were searched, it settled 0.24 eV under the first search's lowest form, in r²SCAN, and they start from there.", "r²SCAN's search also met a minimum 0.64 eV under the start, with the defect 7.5 Å away and 10 of the atoms moved by over 0.5 Å."]}, {"charge": "0", "start": {"it_is": "a peroxide ion", "bonds": ["O–O at 1.497 Å"], "its_anions": [{"atom": "O", "its_metals_(and_how_many_O_each_has)": "Zn at 2.00 Å (4 O), Zn at 2.03 Å (4 O), Zn at 2.14 Å (4 O)", "Bader_charge_e": -0.77}, {"atom": "O", "its_metals_(and_how_many_O_each_has)": "Ga at 2.03 Å (6 O)", "Bader_charge_e": -0.66}]}, "other_charges'_lowest_forms,_with_electrons_at_the_conduction_edge": {"−1": {"away_Å": 4.2, "over_this_start,_with_that_move_but_no_barrier_eV": {"HSE06, relaxed": -0.55}}, "−2": {"away_Å": 4.5, "over_this_start,_with_that_move_but_no_barrier_eV": {"r²SCAN": -1.96, "HSE06": -2.45, "DD-PBE0": -3.39, "HISS": -3.42, "HSE06, relaxed": -2.49}}}, "search": "36 relaxations at neighbouring places, 11 NEBs and 11 saddles, some of which may be the same", "hops": [{"hop": "the O–O bond passes to another pair of O", "saddles_on_the_way": 1, "film's_change": {"furthest_move": "O by 2.49 Å", "move_over_0.5_Å": "2 O", "bonds_broken": "1 Ga–O", "bonds_made": "1 Ga–O"}, "saddle": {"its_unstable_mode_moves_most": "O", "bonds": ["O–O at 2.012 Å", "O–O at 1.903 Å"], "its_anions": [{"atom": "O", "its_metals_(and_how_many_O_each_has)": "Zn at 1.95 Å (5 O), Zn at 1.96 Å (4 O), Zn at 2.01 Å (4 O)", "Bader_charge_e": -1.06}, {"atom": "O", "its_metals_(and_how_many_O_each_has)": "Ga at 1.84 Å (4 O), Ga at 1.87 Å (4 O)", "Bader_charge_e": -1.01}, {"atom": "O", "its_metals_(and_how_many_O_each_has)": "Ga at 1.96 Å (5 O), Zn at 2.36 Å (5 O)", "Bader_charge_e": -0.71}], "moving_O's_metals": "Ga at 1.96 Å (5 O), Zn at 2.36 Å (5 O)", "atoms_within_3.5_Å_of_the_moving_O_xyz": "O 0.00 0.00 0.00; O 1.63 0.93 0.32; Ga 0.65 -1.09 1.49; O -1.72 -0.82 -0.65; Zn -0.27 -1.73 -1.57; Ga 0.49 1.95 1.39; Ga 1.89 0.58 -1.47; O 0.28 0.48 2.54; O 0.49 -2.64 0.11; Zn -2.23 0.96 -1.30; O 0.96 -0.55 -2.59; O -0.54 2.98 0.30; O 2.49 -1.38 1.63; O -1.08 1.99 -2.49; O -0.40 -2.20 2.67", "imaginary_wavenumber_cm⁻¹": 236}, "end": {"it_is": "a peroxide ion", "bonds": ["O–O at 1.540 Å"], "its_anions": [{"atom": "O", "its_metals_(and_how_many_O_each_has)": "Ga at 1.88 Å (4 O), Ga at 2.17 Å (5 O)", "Bader_charge_e": -0.68}, {"atom": "O", "its_metals_(and_how_many_O_each_has)": "Ga at 1.90 Å (5 O), Ga at 2.00 Å (5 O)", "Bader_charge_e": -0.78}]}, "end_over_the_start_eV": {"r²SCAN": 0.45, "HSE06": 0.5, "DD-PBE0": 0.5, "HISS": 0.53, "HSE06, relaxed": 0.48}, "barrier_eV": {"r²SCAN": 0.92, "HSE06": 1.31, "DD-PBE0": 1.4, "HISS": 1.65, "HSE06, relaxed": 1.3}, "barrier's_range_across_methods": {"eV": 0.73, "percent_of_their_mean": 56}, "zero-point_change_eV": -0.02, "rates": {"100 °C": {"prefactor_THz": 7.2, "log10_of_the_rate_per_second": {"r²SCAN": 0.5, "HSE06": -4.9, "DD-PBE0": -6.0, "HISS": -9.4, "HSE06, relaxed": -4.7}, "range_in_decades": 9.9}, "250 °C": {"prefactor_THz": 6.5, "log10_of_the_rate_per_second": {"r²SCAN": 4.0, "HSE06": 0.2, "DD-PBE0": -0.7, "HISS": -3.1, "HSE06, relaxed": 0.3}, "range_in_decades": 7.1}, "400 °C": {"prefactor_THz": 6.2, "log10_of_the_rate_per_second": {"r²SCAN": 5.9, "HSE06": 3.0, "DD-PBE0": 2.3, "HISS": 0.4, "HSE06, relaxed": 3.1}, "range_in_decades": 5.5}}}], "barriers_of_the_other_hops_that_were_found,_in_r²SCAN_at_the_lower_cutoff_eV": [1.42, 1.47, 1.53, 1.62, 1.79, 1.85, 1.92], "notes": ["In r²SCAN, HSE06, DD-PBE0, HISS and relaxed HSE06, another charge's lowest form lies under the top of every hop that was found, so it may sooner change its charge in a film that has free electrons. Doing so in place may take more."]}], "note_on_the_runs": "A run of rough relaxations has up to four, with the time of all and the steps of the longest.", "run_times": ["rough r²SCAN relaxations of a search, in our DFT code, 22 runs (172 atoms): 237 to 1,844 s each on 4 vCPUs (AMD EPYC, AMD EPYC 9755, Intel Xeon).", "rough r²SCAN bands, with their saddles and descents, in our DFT code, 52 runs (172 atoms): 219 to 5,281 s each on 4 vCPUs (AMD EPYC, AMD EPYC 9755, Intel Xeon).", "r²SCAN saddle search and single point, in our DFT code, 3 runs (172 atoms): 301 to 881 s each on 8 vCPUs (AMD EPYC 9755, Intel Xeon).", "single points in HSE06, DD-PBE0, HISS, with the search for lower states, in our DFT code, 3 runs (172 atoms): 38 to 40 s each on one H100.", "HSE06 saddle search and single point, in our DFT code, 2 runs (172 atoms): 27 to 40 s each on one H100.", "r²SCAN relaxation and single point, in our DFT code, 3 runs (172 atoms): 156 to 739 s each on 8 vCPUs (AMD EPYC, Intel Xeon).", "single points in HSE06, DD-PBE0, HISS, with the search for lower states, in our DFT code, 3 runs (172 atoms): 759 to 1,051 s each on 16 vCPUs (AMD EPYC, Intel Xeon).", "HSE06 relaxation and single point, in our DFT code, 2 runs (172 atoms): 447 to 539 s each on 16 vCPUs (AMD EPYC, Intel Xeon).", "the whole cell's rough r²SCAN force constants, by finite differences, in our DFT code, 4 runs (172 atoms): 177 to 226 s each on one H100.", "HSE06 relaxation and single point, in our DFT code (172 atoms): 23 s on one H100.", "HSE06 saddle search and single point, in our DFT code (172 atoms): 1,005 s on 16 vCPUs (AMD EPYC).", "the whole cell's rough r²SCAN force constants, by finite differences, in our DFT code, 2 runs (172 atoms): 13,343 to 17,256 s each on 4 vCPUs (AMD EPYC, Intel Xeon).", "single points in r²SCAN, HSE06, DD-PBE0, HISS, with the search for lower states, in our DFT code, 2 runs (172 atoms): 40 s each on one H100."]}